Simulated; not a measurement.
{"material": "Cmc2₁ WP₂(010) on P-3m1 SrZn₂As₂(10-11)", "family": "metals on semiconductors and insulators", "design": {"substrate": "SrZn2As2", "film": "WP2", "fit": 1}, "method": "One abrupt interface between two stoichiometric slabs in vacuum, at 0 K, with the film strained to the substrate. Indices are on the axes of each space group's standard setting. Each crystal was relaxed beforehand in r²SCAN+rVV10 in VASP. The learned potential PET-MAD ranked its faces and endings, and with D3 chose the arrangement, and but for magnetic metals and some other magnets set the film's thinning and inner displacements and each slab's far face, which DFT holds as they are. r²SCAN+rVV10 in our DFT code (PAW, 480 eV, dipole correction) relaxed up to 6 Å on each side of the interface, and the same atoms of each slab alone, for up to three pairs of endings. The values are those of the pair with the highest work of separation less the cost of its two cuts, which is the potential's less what the bare slabs gain in DFT. Band edges are those of the unstrained bulk crystals in HSE06, plus any spin–orbit shift from r²SCAN in VASP, lined up by the atoms' potentials in each slab's middle, and followed to the interface along any field there.", "check_against_measurements": {"summary": "The barriers were compared with published measurements on 249 pairs, whatever face was measured and with a pair's two barriers related by its measured gap, and were 0.45 eV off for electrons and 0.53 for holes (root mean square), with the largest misses on wide gaps. Their differences between two substrates under one metal beat predicting none, though for electrons only narrowly without the gaps of over 5 eV, but those between two metals on one substrate didn't: they were 0.44 eV off against 0.38, though 70% of those measured at 0.2 eV or more had the right sign. The works were compared with those of 62 pairs, mostly from liquid drops on ceramics or glass and then raised by 28% (the median by which the solid metals' calculated surface energies exceed their liquids' measured surface tensions), and were 0.76 J/m² too high on average, most of all on nitrides, SiC and diamond, and their differences were worse than predicting none (1.04 against 0.54 J/m²). The dipole is unchecked. Where two metals' barriers were calculated to differ by 0.65 eV or more, the measured difference was typically a third of that, so a ranking of metals is the calculation's, and may not hold in real contacts. The 25 electron barriers that were calculated at 0.6 eV or less, with 1.5 eV or more for holes, were 0.5 eV too low on average. About a fifth of the library was added after this comparison: most of its magnets, ordered alloys and semimetals, every crystal of over 24 atoms, and those with Pr, Nd or a noble gas. Eleven electron barriers with those metals, seven of them Cr's, were then 0.77 eV off, or 0.43 without Cr on BN, which was 2.2 eV too low. Three more were stopped unfinished.", "properties": {"electron barrier": {"bar": "missed, with an error in a change of substrate of 0.63 eV, against a bar of 0.40 and 1.31 for predicting no change", "least_change_taken_as_resolved": "0.65 eV"}, "hole barrier": {"bar": "missed, with an error in a change of substrate of 0.80 eV, against a bar of 0.40 and 1.71 for predicting no change", "least_change_taken_as_resolved": "0.8 eV"}}, "failed": {"a barrier's change between two metals on one substrate": "an error of 0.44 eV, against a bar of 0.40 and 0.38 for predicting no change", "work of separation": "an error in a change of 1.04 J/m², against a bar of 0.45 and 0.54 for predicting no change"}}, "known_limit": "Against measurements of liquid metals on crystals with a gap, this method's works of separation did worse than predicting no change. They are those of ideal, clean faces, and can be many times the measured ones, above all on diamond, SiC and nitrides.", "warnings": ["Nothing tests how far the two crystals would react in time, or whether this interface could be grown. Other faces, endings or oxygen contents can give very different values."], "substrate": {"formula": "SrZn2As2", "space_group": "P-3m1", "lattice_lengths_A": [4.202, 4.202, 7.247], "face": "(10-11)", "cells_in_the_ending": 1, "outer_planes_before_relaxing": "Zn, SrAs at 0.9 Å, As at 1.2 Å, Zn at 1.9 Å", "on_the_relaxed_bare_face": "each element's outermost atom lies at a depth of 0.0 Å for Zn, 0.1 Å for As and 0.3 Å for Sr", "hse06_gap_eV": 1.09, "r2scan_rvv10_gap_without_spin_orbit_coupling_eV": 0.73, "spin_orbit_coupling_included": true, "bare_ionisation_energy_eV": 3.84, "bare_electron_affinity_eV": 2.75}, "film": {"formula": "WP2", "space_group": "Cmc2_1", "lattice_lengths_A": [3.172, 11.144, 4.972], "face": "(010)", "cells_in_the_ending": 1, "outer_planes_before_relaxing": "P, WP at 1.3 Å", "on_the_relaxed_bare_face": "each element's outermost atom lies at a depth of 0.0 Å for P and 1.2 Å for W", "note": "The lattice lengths are the unstrained crystal's, and the bare levels the strained film's.", "bare_work_function_eV": 4.86}, "fit": "4 cells of WP₂(010) on 2 of SrZn₂As₂(10-11), with [201] along [2-1-1-3], in 68.2 Å² and 142 atoms; the film is strained by +4.6% and +3.3% in the plane and −1.8% along its normal", "values": {"electron_barrier_eV": 0.77, "hole_barrier_eV": 0.31, "work_of_separation_J_per_m2": 0.7, "shortest_distance_across_A": 2.34, "interface_dipole_eV": 1.33}, "standard_errors": {}, "definitions": {"electron_barrier_eV": "The substrate's conduction edge less the Fermi level.", "hole_barrier_eV": "The Fermi level less the substrate's valence edge.", "work_of_separation_J_per_m2": "The energy to part the interface into two relaxed slabs, with the film still strained.", "shortest_distance_across_A": "The shortest distance between an atom of the substrate and one of the film.", "interface_dipole_eV": "How far joining raises the film's levels against the substrate's, from where a common vacuum level puts them."}, "search": ["the learned potential PET-MAD, with D3's dispersion, relaxed 32 placings, and has a work of separation of 0.91 J/m² for this one", "SrZn₂As₂ ends, before relaxing and in one cell of its face, in Zn, SrAs at 0.9 Å, As at 1.2 Å, Zn at 1.9 Å", "WP₂ ends, before relaxing and in one cell of its face, in P, WP at 1.3 Å"], "other_endings": [], "bonding": "shortest distance across 2.34 Å (P–Zn, the film's atom first); contacts within 1.17 times their covalent radii and 0.7 Å of both atoms' shortest: P–Zn 1.5 per nm² at 2.34 Å, P–As 1.5 per nm² at 2.40 Å, P–Sr 2.9 per nm² at 3.01–3.06 Å", "structure": {"cell_A": [[2.101, 8.109, 0.0], [-8.404, 0.0, 0.0], [0.0, 0.0, 51.2]], "symbols": "Zn As Sr As Zn Zn As Sr As Zn Zn As Sr As Zn Zn As Sr As Zn Zn As Sr As Zn Zn As Sr As Zn Zn As Sr As Zn Zn As Sr As Zn Zn As Sr As Zn Zn As Sr As Zn Zn As Sr As Zn Zn As Sr As Zn Zn As Sr As Zn Zn As Sr As Zn P W P P W P P W P P W P P W P P W P P W P P W P P W P P W P P W P P W P P W P P W P P W P P W P P W P P W P P W P P W P P W P P W P P W P P W P", "substrate_atoms": 70, "positions_from_the_learned_potential_A": [[-4.21, 2.88, 6.53], [-2.11, 4.11, 6.69], [-4.21, 6.38, 6.87], [-4.21, 0.54, 7.07], [-2.11, 1.65, 7.99], [-2.1, 4.52, 9.2], [-4.2, 5.74, 9.94], [-2.11, 8.04, 10.17], [-2.1, 2.23, 10.41], [-4.2, 3.44, 11.12], [-4.2, 6.19, 12.45], [-2.1, 7.38, 13.21], [-2.1, 1.58, 13.42], [-4.2, 3.88, 13.62], [-2.1, 5.07, 14.38], [-2.1, 7.83, 15.71], [-2.1, 0.91, 16.47], [-4.2, 3.21, 16.67], [-2.1, 5.51, 16.87], [-4.2, 6.7, 17.63], [-2.1, 1.35, 18.96], [-4.2, 2.54, 19.72], [-2.1, 4.84, 19.92], [-4.2, 7.15, 20.12], [-4.2, 0.23, 20.88], [-4.2, 2.98, 22.21], [-2.1, 4.2, 22.89], [-4.18, 6.5, 23.15], [-4.18, 0.67, 23.45], [-2.12, 1.97, 24.16], [-2.12, 4.68, 25.37], [-4.18, 5.92, 26.12], [-2.01, 8.01, 26.95], [-2.16, 2.35, 26.59], [-4.15, 3.71, 27.24], [-0.0, 2.88, 6.53], [-6.31, 4.11, 6.69], [-0.01, 6.38, 6.87], [-0.01, 0.54, 7.07], [-6.31, 1.65, 7.99], [-6.3, 4.52, 9.2], [-0.0, 5.74, 9.94], [-6.31, 8.04, 10.17], [-6.31, 2.23, 10.41], [0.0, 3.44, 11.12], [-0.0, 6.19, 12.45], [-6.3, 7.38, 13.21], [-6.3, 1.58, 13.42], [-0.0, 3.88, 13.62], [-6.3, 5.07, 14.38], [-6.3, 7.83, 15.71], [-6.3, 0.91, 16.47], [0.0, 3.21, 16.67], [-6.3, 5.51, 16.87], [0.0, 6.7, 17.63], [-6.3, 1.35, 18.96], [0.0, 2.54, 19.72], [-6.3, 4.84, 19.92], [-0.0, 7.15, 20.12], [0.0, 0.23, 20.88], [-0.0, 2.98, 22.21], [-6.3, 4.13, 23.01], [-0.03, 6.47, 23.2], [-0.04, 0.66, 23.41], [-6.31, 1.78, 23.77], [-6.26, 4.82, 25.43], [0.03, 5.78, 26.24], [2.08, 8.1, 26.61], [-6.3, 2.26, 27.13], [-0.05, 3.49, 26.97], [-5.82, 6.42, 44.67], [0.47, 6.43, 43.36], [-1.53, 0.9, 43.4], [-6.23, 6.94, 41.7], [-3.74, 6.45, 41.53], [-0.97, 0.18, 40.36], [-4.38, 7.24, 39.2], [1.78, 7.46, 38.07], [-0.19, 1.9, 37.78], [-4.91, 7.98, 36.3], [-5.04, 5.44, 36.02], [-8.05, 1.16, 34.89], [-5.7, 6.27, 33.73], [0.46, 6.45, 32.56], [-1.48, 0.88, 32.38], [-6.27, 6.99, 30.71], [-3.73, 6.45, 30.75], [-1.12, 0.31, 29.39], [-0.05, 4.39, 44.67], [-2.16, 4.41, 43.36], [-2.05, 6.98, 43.4], [-0.45, 4.91, 41.7], [-6.37, 4.42, 41.53], [-1.5, 6.26, 40.36], [-7.0, 5.21, 39.2], [-0.84, 5.44, 38.07], [-0.71, 7.98, 37.78], [0.86, 5.96, 36.3], [0.74, 3.41, 36.02], [-0.17, 7.25, 34.89], [0.08, 4.24, 33.73], [-2.16, 4.42, 32.56], [-2.02, 6.94, 32.41], [-0.48, 4.95, 30.69], [-6.36, 4.44, 30.74], [-1.66, 6.41, 29.44], [-5.3, 0.34, 44.67], [-7.41, 0.35, 43.36], [-7.3, 2.93, 43.4], [-5.7, 0.86, 41.7], [-3.22, 0.36, 41.53], [-6.75, 2.21, 40.36], [-3.85, 1.16, 39.2], [-6.09, 1.38, 38.07], [-5.97, 3.93, 37.78], [-4.39, 1.9, 36.3], [-2.42, 7.47, 36.02], [-5.42, 3.19, 34.89], [-5.17, 0.18, 33.73], [-7.41, 0.38, 32.54], [-7.29, 2.89, 32.38], [-5.68, 0.87, 30.69], [-3.21, 0.35, 30.74], [-6.83, 2.41, 29.43], [-2.67, 2.36, 44.67], [-4.78, 2.38, 43.36], [-4.68, 4.96, 43.4], [-3.08, 2.89, 41.7], [-0.59, 2.39, 41.53], [-4.12, 4.24, 40.36], [-1.23, 3.19, 39.2], [-3.47, 3.41, 38.07], [-3.34, 5.96, 37.78], [-1.76, 3.93, 36.3], [-1.89, 1.38, 36.02], [-2.8, 5.22, 34.89], [-2.54, 2.21, 33.73], [-4.79, 2.38, 32.56], [-4.65, 4.91, 32.41], [-3.09, 2.91, 30.73], [-0.57, 2.4, 30.68], [-4.23, 4.38, 29.47]], "relaxed_positions_A": [[-4.21, 2.88, 6.53], [-2.11, 4.11, 6.69], [-4.21, 6.38, 6.87], [-4.21, 0.54, 7.07], [-2.11, 1.65, 7.99], [-2.1, 4.52, 9.2], [-4.2, 5.74, 9.94], [-2.11, 8.04, 10.17], [-2.1, 2.23, 10.41], [-4.2, 3.44, 11.12], [-4.2, 6.19, 12.45], [-2.1, 7.38, 13.21], [-2.1, 1.58, 13.42], [-4.2, 3.88, 13.62], [-2.1, 5.07, 14.38], [-2.1, 7.83, 15.71], [-2.1, 0.91, 16.47], [-4.2, 3.21, 16.67], [-2.1, 5.51, 16.87], [-4.2, 6.7, 17.63], [-2.1, 1.35, 18.96], [-4.2, 2.54, 19.72], [-2.1, 4.84, 19.92], [-4.2, 7.15, 20.12], [-4.2, 0.23, 20.88], [-4.2, 2.98, 22.21], [-2.1, 4.19, 22.91], [-4.16, 6.5, 23.17], [-4.16, 0.68, 23.45], [-2.09, 1.95, 24.19], [-2.12, 4.69, 25.39], [-4.17, 5.92, 26.16], [-2.0, 8.06, 26.83], [-2.12, 2.36, 26.65], [-4.15, 3.67, 27.2], [-0.0, 2.88, 6.53], [-6.31, 4.11, 6.69], [-0.01, 6.38, 6.87], [-0.01, 0.54, 7.07], [-6.31, 1.65, 7.99], [-6.3, 4.52, 9.2], [-0.0, 5.74, 9.94], [-6.31, 8.04, 10.17], [-6.31, 2.23, 10.41], [0.0, 3.44, 11.12], [0.0, 6.19, 12.45], [-6.3, 7.38, 13.21], [-6.3, 1.58, 13.42], [0.0, 3.88, 13.62], [-6.3, 5.07, 14.38], [-6.3, 7.83, 15.71], [-6.3, 0.91, 16.47], [0.0, 3.21, 16.67], [-6.3, 5.51, 16.87], [0.0, 6.7, 17.63], [-6.3, 1.35, 18.96], [0.0, 2.54, 19.72], [-6.3, 4.84, 19.92], [0.0, 7.15, 20.12], [0.0, 0.23, 20.88], [0.0, 2.98, 22.21], [-6.3, 4.13, 23.02], [-0.01, 6.47, 23.21], [-0.03, 0.67, 23.4], [-6.29, 1.78, 23.82], [-6.24, 4.84, 25.44], [0.03, 5.81, 26.26], [2.11, 8.12, 26.57], [-6.26, 2.28, 27.06], [-0.02, 3.53, 27.01], [-5.84, 6.4, 44.63], [0.45, 6.42, 43.32], [-1.54, 0.88, 43.37], [-6.25, 6.92, 41.66], [-3.76, 6.43, 41.49], [-0.99, 0.16, 40.32], [-4.39, 7.22, 39.16], [1.77, 7.45, 38.03], [-0.2, 1.89, 37.75], [-4.93, 7.97, 36.26], [-5.06, 5.42, 35.98], [-8.07, 1.15, 34.85], [-5.72, 6.26, 33.71], [0.42, 6.44, 32.52], [-1.52, 0.88, 32.32], [-6.31, 6.99, 30.71], [-3.76, 6.44, 30.68], [-1.13, 0.27, 29.35], [-0.06, 4.37, 44.63], [-2.17, 4.39, 43.32], [-2.07, 6.97, 43.37], [-0.47, 4.9, 41.66], [-6.39, 4.4, 41.49], [-1.51, 6.25, 40.32], [-7.02, 5.2, 39.16], [-0.86, 5.42, 38.03], [-0.73, 7.97, 37.75], [0.85, 5.94, 36.26], [0.72, 3.39, 35.98], [-0.19, 7.23, 34.85], [0.06, 4.22, 33.7], [-2.18, 4.42, 32.52], [-2.06, 6.95, 32.36], [-0.52, 4.96, 30.68], [-6.39, 4.42, 30.68], [-1.69, 6.4, 29.38], [-5.32, 0.32, 44.63], [-7.43, 0.33, 43.32], [-7.32, 2.91, 43.37], [-5.72, 0.84, 41.66], [-3.23, 0.35, 41.49], [-6.77, 2.19, 40.32], [-3.87, 1.14, 39.16], [-6.11, 1.37, 38.03], [-5.98, 3.91, 37.75], [-4.41, 1.89, 36.26], [-2.43, 7.45, 35.98], [-5.44, 3.17, 34.85], [-5.2, 0.17, 33.71], [-7.44, 0.37, 32.5], [-7.33, 2.9, 32.32], [-5.72, 0.89, 30.68], [-3.25, 0.33, 30.66], [-6.82, 2.39, 29.38], [-2.69, 2.35, 44.63], [-4.8, 2.36, 43.32], [-4.69, 4.94, 43.37], [-3.09, 2.87, 41.66], [-0.61, 2.37, 41.49], [-4.14, 4.22, 40.32], [-1.24, 3.17, 39.16], [-3.49, 3.39, 38.03], [-3.36, 5.94, 37.75], [-1.78, 3.91, 36.26], [-1.91, 1.37, 35.98], [-2.81, 5.2, 34.85], [-2.56, 2.19, 33.7], [-4.81, 2.38, 32.51], [-4.69, 4.92, 32.35], [-3.11, 2.91, 30.72], [-0.59, 2.4, 30.61], [-4.24, 4.34, 29.44]], "largest_force_eV_per_A": 0.067}, "run_times": ["structure search with the learned potential PET-MAD and D3 (142 atoms): 205 s on 16 vCPUs (AMD EPYC).", "r²SCAN+rVV10 potentials and edges of a bulk crystal in our DFT code (5 atoms): 5 s on 16 vCPUs (AMD EPYC).", "HSE06 band edges of a bulk crystal in our DFT code (5 atoms): 7 s on 16 vCPUs (AMD EPYC).", "r²SCAN+rVV10 relaxation of a slab in our DFT code, 3 runs (70 to 142 atoms): 39 to 260 s each on 16 vCPUs (AMD EPYC).", "r²SCAN+rVV10 single point of a slab in our DFT code, 3 runs (70 to 142 atoms): 63 to 349 s each on 16 vCPUs (AMD EPYC)."]}